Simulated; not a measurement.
{"material": "R-3m GaGeTe(0001) on R3m MoS₂(0001)", "family": "junctions of semiconductors and insulators", "design": {"substrate": "MoS2 R3m", "film": "GaGeTe", "fit": 1}, "method": "One abrupt interface between two stoichiometric slabs in vacuum, at 0 K, with the film strained to the substrate. Indices are on the axes of each space group's standard setting. Each crystal was relaxed beforehand in r²SCAN+rVV10 in VASP. The learned potential PET-MAD ranked its faces and endings, and with D3 chose the arrangement, and but for magnetic metals and some other magnets set the film's thinning and inner displacements and each slab's far face, which DFT holds as they are. r²SCAN+rVV10 in our DFT code (PAW, 480 eV, dipole correction) relaxed up to 6 Å on each side of the interface, and the same atoms of each slab alone, for up to three pairs of endings. The values are those of the pair with the highest work of separation less the cost of its two cuts, which is the potential's less what the bare slabs gain in DFT. Band edges are those of the unstrained bulk crystals in HSE06, plus any spin–orbit shift from r²SCAN in VASP, lined up by the atoms' potentials in each slab's middle, and followed to the interface along any field there.", "check_against_measurements": {"summary": "The valence offsets were compared with published measurements on 103 pairs, whatever face was measured, and the conduction offsets on 40, many of them derived from measured gaps. They were 0.91 and 0.93 eV off (root mean square). Half of the valence offsets were within 0.38 eV, but 19 missed by over 1 eV, and the worst by 3.9 eV. Sorted afterwards, those with a face that is said to be made neutral by a partly filled plane, or with a warning of a field, did no better than predicting no change, and those with a gap of over 6 eV were about 1.2 eV off. The work and the dipole are unchecked. About a fifth of the library was added after this comparison: most of its magnets, ordered alloys and semimetals, every crystal of over 24 atoms, and those with Pr, Nd or a noble gas.", "properties": {"valence offset": {"bar": "missed, with a mean error in a change of 0.92 eV, against a bar of 0.35 and 1.76 for predicting no change", "least_change_taken_as_resolved": "0.95 eV"}, "conduction offset": {"bar": "missed, with a mean error in a change of 0.70 eV, against a bar of 0.35 and 1.42 for predicting no change", "least_change_taken_as_resolved": "0.95 eV"}}}, "known_limit": "Our DFT code often warns that a k-mesh, which is shifted off Γ, lacks the crystal's symmetry. For 107 bulk crystals with that warning, the HSE06 gaps were within 0.1 eV of VASP's. Its effect on the slabs is untested.", "warnings": ["Spin–orbit coupling may close or invert GaGeTe's gap, which these edges don't allow for, so they may be out by a few tenths of an eV.", "Nothing tests how far the two crystals would react in time, or whether this interface could be grown. Other faces, endings or oxygen contents can give very different values."], "substrate": {"formula": "MoS2", "space_group": "R3m", "lattice_lengths_A": [3.178, 3.178, 18.608], "face": "(0001)", "cells_in_the_ending": 1, "outer_planes_before_relaxing": "S, Mo at 1.6 Å", "on_the_relaxed_bare_face": "each element's outermost atom lies at a depth of 0.0 Å for S and 1.6 Å for Mo", "hse06_gap_eV": 1.41, "r2scan_rvv10_gap_without_spin_orbit_coupling_eV": 1.02, "spin_orbit_coupling_included": true, "bare_ionisation_energy_eV": 5.74, "bare_electron_affinity_eV": 4.33}, "film": {"formula": "GaGeTe", "space_group": "R-3m", "lattice_lengths_A": [4.054, 4.054, 35.182], "face": "(0001)", "cells_in_the_ending": 1, "outer_planes_before_relaxing": "Te, Ga at 1.3 Å", "on_the_relaxed_bare_face": "each element's outermost atom lies at a depth of 0.0 Å for Te, 1.2 Å for Ga and 3.6 Å for Ge", "note": "The lattice lengths are the unstrained crystal's, and the bare levels the strained film's.", "hse06_gap_eV": 0.8, "r2scan_rvv10_gap_without_spin_orbit_coupling_eV": 0.51, "spin_orbit_coupling_included": true, "bare_ionisation_energy_eV": 4.74, "bare_electron_affinity_eV": 3.94}, "fit": "4 cells of GaGeTe(0001) on 7 of MoS₂(0001), with [11-20] along [41-50], in 61.2 Å² and 132 atoms; the film is strained by +3.7% and +3.7% in the plane and −2.0% along its normal", "values": {"valence_offset_eV": 0.87, "conduction_offset_eV": 0.26, "work_of_separation_J_per_m2": 0.25, "shortest_distance_across_A": 3.6, "interface_dipole_eV": -0.13, "alignment": "staggered (type II), with the lower conduction edge in MoS₂ and the higher valence edge in GaGeTe"}, "standard_errors": {}, "definitions": {"valence_offset_eV": "The film's valence edge less the substrate's.", "conduction_offset_eV": "The film's conduction edge less the substrate's.", "work_of_separation_J_per_m2": "The energy to part the interface into two relaxed slabs, with the film still strained.", "shortest_distance_across_A": "The shortest distance between an atom of the substrate and one of the film.", "interface_dipole_eV": "How far joining raises the film's levels against the substrate's, from where a common vacuum level puts them."}, "search": ["the learned potential PET-MAD, with D3's dispersion, relaxed 32 placings, and has a work of separation of 0.29 J/m² for this one", "MoS₂ ends, before relaxing and in one cell of its face, in S, Mo at 1.6 Å", "GaGeTe ends, before relaxing and in one cell of its face, in Te, Ga at 1.3 Å"], "other_endings": [], "bonding": "shortest distance across 3.60 Å (Te–S, the film's atom first); contacts within 1.17 times their covalent radii and 0.7 Å of both atoms' shortest: none", "structure": {"cell_A": [[-1.589, 8.256, 0.0], [-6.355, -5.504, 0.0], [0.0, 0.0, 57.6]], "symbols": "S Mo S S Mo S S Mo S S Mo S S Mo S S Mo S S Mo S S Mo S S Mo S S Mo S S Mo S S Mo S S Mo S S Mo S S Mo S S Mo S S Mo S S Mo S S Mo S S Mo S S Mo S S Mo S S Mo S S Mo S S Mo S S Mo S S Mo S S Mo S Te Ga Ge Ge Ga Te Te Ga Ge Ge Ga Te Te Ga Ge Ge Ga Te Te Ga Ge Ge Ga Te Te Ga Ge Ge Ga Te Te Ga Ge Ge Ga Te Te Ga Ge Ge Ga Te Te Ga Ge Ge Ga Te", "substrate_atoms": 84, "positions_from_the_learned_potential_A": [[-3.18, -1.83, 6.52], [-3.18, 0.01, 8.08], [-3.18, -1.82, 9.63], [-4.77, -2.75, 12.67], [-4.77, -0.92, 14.22], [-4.77, -2.75, 15.78], [-4.77, -0.92, 18.87], [-3.18, -1.83, 20.42], [-4.77, -0.92, 21.98], [-3.18, -1.83, 25.0], [-3.19, 0.0, 26.56], [-3.17, -1.84, 28.11], [-4.77, 0.93, 6.52], [-4.77, 2.76, 8.08], [-4.77, 0.93, 9.63], [-6.36, 0.0, 12.67], [-6.36, 1.83, 14.22], [-6.36, 0.0, 15.78], [-6.36, 1.83, 18.87], [-4.77, 0.92, 20.42], [-6.36, 1.83, 21.98], [-4.77, 0.93, 25.01], [-4.77, 2.76, 26.57], [-4.77, 0.92, 28.12], [-1.59, 0.93, 6.52], [-1.59, 2.76, 8.08], [-1.59, 0.93, 9.63], [-3.18, 0.0, 12.67], [-3.18, 1.83, 14.22], [-3.18, 0.0, 15.78], [-3.18, 1.83, 18.87], [-1.59, 0.92, 20.42], [-3.18, 1.83, 21.98], [-1.6, 0.93, 25.0], [-1.59, 2.76, 26.56], [-1.6, 0.91, 28.1], [-3.18, 3.68, 6.52], [-3.18, 5.51, 8.08], [-3.18, 3.68, 9.63], [-4.77, 2.75, 12.67], [-4.77, 4.59, 14.22], [-4.77, 2.75, 15.78], [-4.77, 4.59, 18.87], [-3.18, 3.67, 20.42], [-4.77, 4.59, 21.98], [-3.18, 3.67, 25.01], [-3.18, 5.51, 26.55], [-3.17, 3.68, 28.12], [-6.36, 3.68, 6.52], [-4.77, -2.74, 8.08], [-6.36, 3.68, 9.63], [-0.0, 0.0, 12.67], [-6.36, -3.67, 14.22], [-7.94, 2.75, 15.78], [-6.36, -3.67, 18.87], [-6.36, 3.67, 20.42], [-6.36, -3.67, 21.98], [-6.35, 3.68, 25.0], [-4.77, -2.75, 26.56], [-6.37, 3.68, 28.12], [-6.36, -1.83, 6.52], [-6.36, 0.01, 8.08], [-6.36, -1.82, 9.63], [-1.59, 2.75, 12.67], [-1.59, 4.59, 14.22], [-1.59, 2.75, 15.78], [-1.59, 4.59, 18.87], [-6.36, -1.83, 20.42], [-1.59, 4.59, 21.98], [-6.36, -1.83, 25.01], [-6.36, 0.01, 26.56], [-6.36, -1.82, 28.12], [-1.59, 6.43, 6.52], [-0.0, 0.01, 8.08], [-1.59, 6.43, 9.63], [-3.18, 5.5, 12.67], [-1.59, -0.92, 14.22], [-3.18, 5.5, 15.78], [-1.59, -0.92, 18.87], [-1.59, 6.42, 20.42], [-1.59, -0.92, 21.98], [-1.59, 6.43, 25.0], [-0.01, 0.01, 26.55], [-1.6, 6.44, 28.09], [-2.43, 3.52, 51.08], [-6.4, -1.53, 49.9], [-6.4, -1.52, 47.47], [-1.64, 5.81, 46.72], [-1.64, 5.81, 44.29], [-5.61, 0.77, 43.09], [-1.64, 5.81, 39.58], [-1.64, -0.61, 38.39], [-5.61, 0.77, 35.96], [-6.4, -1.52, 35.22], [-6.39, -1.53, 32.79], [-1.64, 5.78, 31.61], [-1.64, -0.61, 51.08], [-7.2, 2.6, 49.9], [-7.2, 2.6, 47.47], [-0.84, 1.69, 46.72], [-0.84, 1.69, 44.29], [-4.82, -3.36, 43.09], [-0.85, 1.68, 39.58], [-2.44, 3.52, 38.39], [-4.82, -3.36, 35.96], [-7.2, 2.6, 35.2], [-7.19, 2.59, 32.76], [-0.83, 1.7, 31.6], [-5.61, 0.77, 51.08], [-3.23, 1.23, 49.9], [-3.23, 1.23, 47.47], [-4.82, 3.06, 46.72], [-4.81, 3.06, 44.29], [-2.43, 3.52, 43.09], [-4.82, 3.06, 39.58], [-4.82, -3.36, 38.39], [-2.43, 3.52, 35.96], [-3.22, 1.23, 35.2], [-3.22, 1.23, 32.76], [-4.82, 3.06, 31.58], [-4.81, -3.36, 51.08], [-4.02, 5.35, 49.9], [-4.02, 5.36, 47.47], [-4.02, -1.06, 46.72], [-4.02, -1.07, 44.29], [-1.64, -0.61, 43.09], [-4.03, -1.07, 39.58], [-5.61, 0.77, 38.39], [-1.64, -0.61, 35.96], [-4.02, 5.36, 35.21], [-4.03, 5.35, 32.77], [-4.03, -1.06, 31.6]], "relaxed_positions_A": [[-3.18, -1.83, 6.52], [-3.18, 0.01, 8.08], [-3.18, -1.82, 9.63], [-4.77, -2.75, 12.67], [-4.77, -0.92, 14.22], [-4.77, -2.75, 15.78], [-4.77, -0.92, 18.87], [-3.18, -1.83, 20.42], [-4.77, -0.92, 21.98], [-3.18, -1.83, 25.01], [-3.18, 0.0, 26.56], [-3.17, -1.84, 28.11], [-4.77, 0.93, 6.52], [-4.77, 2.76, 8.08], [-4.77, 0.93, 9.63], [-6.36, 0.0, 12.67], [-6.36, 1.83, 14.22], [-6.36, 0.0, 15.78], [-6.36, 1.83, 18.87], [-4.77, 0.92, 20.42], [-6.36, 1.83, 21.98], [-4.77, 0.93, 25.02], [-4.77, 2.76, 26.57], [-4.77, 0.92, 28.13], [-1.59, 0.93, 6.52], [-1.59, 2.76, 8.08], [-1.59, 0.93, 9.63], [-3.18, 0.0, 12.67], [-3.18, 1.83, 14.22], [-3.18, 0.0, 15.78], [-3.18, 1.83, 18.87], [-1.59, 0.92, 20.42], [-3.18, 1.83, 21.98], [-1.6, 0.92, 25.01], [-1.59, 2.75, 26.57], [-1.6, 0.91, 28.11], [-3.18, 3.68, 6.52], [-3.18, 5.51, 8.08], [-3.18, 3.68, 9.63], [-4.77, 2.75, 12.67], [-4.77, 4.59, 14.22], [-4.77, 2.75, 15.78], [-4.77, 4.59, 18.87], [-3.18, 3.67, 20.42], [-4.77, 4.59, 21.98], [-3.18, 3.67, 25.02], [-3.18, 5.51, 26.56], [-3.18, 3.68, 28.13], [-6.36, 3.68, 6.52], [-4.77, -2.74, 8.08], [-6.36, 3.68, 9.63], [0.0, 0.0, 12.67], [-6.36, -3.67, 14.22], [-7.94, 2.75, 15.78], [-6.36, -3.67, 18.87], [-6.36, 3.67, 20.42], [-6.36, -3.67, 21.98], [-6.35, 3.68, 25.02], [-4.77, -2.75, 26.57], [-6.37, 3.67, 28.12], [-6.36, -1.83, 6.52], [-6.36, 0.01, 8.08], [-6.36, -1.82, 9.63], [-1.59, 2.75, 12.67], [-1.59, 4.59, 14.22], [-1.59, 2.75, 15.78], [-1.59, 4.59, 18.87], [-6.36, -1.83, 20.42], [-1.59, 4.59, 21.98], [-6.36, -1.83, 25.02], [-6.36, 0.01, 26.57], [-6.36, -1.83, 28.13], [-1.59, 6.43, 6.52], [-0.0, 0.01, 8.08], [-1.59, 6.43, 9.63], [-3.18, 5.5, 12.67], [-1.59, -0.92, 14.22], [-3.18, 5.5, 15.78], [-1.59, -0.92, 18.87], [-1.59, 6.42, 20.42], [-1.59, -0.92, 21.98], [-1.59, 6.43, 25.0], [-0.01, 0.01, 26.55], [-1.59, 6.44, 28.1], [-2.42, 3.53, 51.1], [-6.4, -1.51, 49.92], [-6.4, -1.51, 47.49], [-1.63, 5.83, 46.75], [-1.63, 5.83, 44.31], [-5.6, 0.79, 43.12], [-1.63, 5.83, 39.61], [-1.63, -0.59, 38.42], [-5.6, 0.79, 35.99], [-6.4, -1.51, 35.25], [-6.4, -1.53, 32.83], [-1.65, 5.79, 31.65], [-1.63, -0.59, 51.1], [-7.19, 2.62, 49.92], [-7.19, 2.62, 47.49], [-0.84, 1.7, 46.75], [-0.83, 1.7, 44.31], [-4.81, -3.34, 43.12], [-0.84, 1.7, 39.61], [-2.43, 3.53, 38.42], [-4.81, -3.34, 35.99], [-7.19, 2.61, 35.24], [-7.2, 2.59, 32.8], [-0.83, 1.69, 31.63], [-5.6, 0.78, 51.1], [-3.22, 1.24, 49.92], [-3.22, 1.24, 47.49], [-4.81, 3.08, 46.75], [-4.81, 3.08, 44.31], [-2.42, 3.54, 43.12], [-4.81, 3.08, 39.61], [-4.81, -3.34, 38.42], [-2.42, 3.54, 35.99], [-3.22, 1.24, 35.24], [-3.22, 1.23, 32.8], [-4.82, 3.05, 31.6], [-4.81, -3.35, 51.1], [-4.01, 5.37, 49.92], [-4.01, 5.37, 47.49], [-4.01, -1.05, 46.75], [-4.01, -1.05, 44.31], [-1.63, -0.59, 43.12], [-4.02, -1.05, 39.61], [-5.6, 0.78, 38.42], [-1.63, -0.59, 35.99], [-4.02, 5.36, 35.24], [-4.04, 5.34, 32.81], [-4.03, -1.06, 31.62]], "largest_force_eV_per_A": 0.021}, "run_times": ["structure search with the learned potential PET-MAD and D3 (132 atoms): 172 s on 16 vCPUs (Intel Xeon).", "r²SCAN+rVV10 potentials and edges of a bulk crystal in our DFT code, 2 runs (3 to 6 atoms): 5 to 9 s each on 16 vCPUs (AMD EPYC).", "HSE06 band edges of a bulk crystal in our DFT code, 2 runs (3 to 6 atoms): 15 to 17 s each on 16 vCPUs (AMD EPYC).", "r²SCAN+rVV10 relaxation of a slab in our DFT code, 3 runs (48 to 132 atoms): 25 to 218 s each on 16 vCPUs (AMD EPYC, Intel Xeon).", "r²SCAN+rVV10 single point of a slab in our DFT code, 3 runs (48 to 132 atoms): 91 to 281 s each on 16 vCPUs (AMD EPYC, Intel Xeon)."]}